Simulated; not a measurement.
{"formula": "LaYPd4Sn2", "space_group": "R-3m", "property": "plasma frequency and Fermi velocity", "method": {"name": "r²SCAN", "program": "The DFT code and BoltzTraP2 26.3.1", "known_error": "In our tests on 28 metals, its plasma frequencies missed the measured ones by 13% in the median and were mostly too high, most of all in the magnets Fe and FeSn, at 1.7 and 2.6 times the measured."}, "notes": ["BoltzTraP2 interpolated the bands from 396 irreducible k-points. The sums over the Fermi surface are at 300 K, without spin–orbit coupling. The plasma frequency is Drude's, unscreened. All electrons are taken to have one mean free path λ, which isn't calculated. Correlations that make electrons heavier are left out."], "structure": {"cell": {"a": 4.654, "c": 26.85}, "sites": [["La", "3a", 0, 0, 0], ["Y", "3b", 0, 0, 0.5], ["Pd", "6c", 0, 0, 0.1156], ["Pd", "6c", 0, 0, 0.3957], ["Sn", "6c", 0, 0, 0.2444]], "relaxed_in": "r²SCAN", "starting_structure": "a guess, made by putting other elements into another crystal's structure, and relaxing or resizing it with learned potentials"}, "values": {"plasma_frequency_eV": 4.93, "rms_fermi_velocity_1e5_m_per_s": 5.94, "resistivity_times_mean_free_path_1e-16_ohm_m2": 13.4, "lowest_plasma_frequency_eV": 4.02, "highest_plasma_frequency_eV": 5.33, "resistivity_times_mean_free_path_along_best_axis_1e-16_ohm_m2": 12.1, "resistivity_times_mean_free_path_along_worst_axis_1e-16_ohm_m2": 17.1}, "ground_state": {"method": "r²SCAN", "program": "dft", "energy_above_hull_meV_per_atom": 43, "magnetic_order": "none"}, "notes_on_the_results": {"notes": ["The plasma frequency is 5.33 eV in the ab plane and 4.02 along c, with a root mean square of 4.93. On their own k-mesh, these sums have 0.55 states per eV and atom at the Fermi level.", "The resistivity times λ is 12.1 × 10⁻¹⁶ Ω m² in the ab plane and 17.1 along c, with a harmonic mean of 13.4."]}, "run_times": {"this_property": ["r²SCAN single point with band energies (8 atoms, 338 k-points, bands at 58 k-points): 23 s on 4 vCPUs (Intel Xeon).", "r²SCAN single point with band energies, 4 runs (8 atoms, 338 k-points): from 10 s (bands at 144 k-points) to 16 s (bands at 396 k-points) on 16 vCPUs (AMD EPYC), summing to 54 s.", "BoltzTraP2, band interpolation and Boltzmann transport, 3 runs (8 atoms, 6 bands): from 7 s (58 irreducible k-points) to 8 s (144 irreducible k-points) on 4 vCPUs (AMD EPYC), summing to 22 s.", "Together these used 17 vCPU-minutes."]}}